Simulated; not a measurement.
{"material": "I-42d ZnSnAs₂(101) on Fm-3m Li₂O(111)", "family": "junctions of semiconductors and insulators", "design": {"substrate": "Li2O", "film": "ZnSnAs2", "fit": 1}, "method": "One abrupt interface between two stoichiometric slabs in vacuum, at 0 K, with the film strained to the substrate. Indices are on the axes of each space group's standard setting. Each crystal was relaxed beforehand in r²SCAN+rVV10 in VASP. The learned potential PET-MAD ranked its faces and endings, and with D3 chose the arrangement, and but for magnetic metals and some other magnets set the film's thinning and inner displacements and each slab's far face, which DFT holds as they are. r²SCAN+rVV10 in our DFT code (PAW, 480 eV, dipole correction) relaxed up to 6 Å on each side of the interface, and the same atoms of each slab alone, for up to three pairs of endings. The values are those of the pair with the highest work of separation less the cost of its two cuts, which is the potential's less what the bare slabs gain in DFT. Band edges are those of the unstrained bulk crystals in HSE06, plus any spin–orbit shift from r²SCAN in VASP, lined up by the atoms' potentials in each slab's middle, and followed to the interface along any field there.", "check_against_measurements": {"summary": "The valence offsets were compared with published measurements on 103 pairs, whatever face was measured, and the conduction offsets on 40, many of them derived from measured gaps. They were 0.91 and 0.93 eV off (root mean square). Half of the valence offsets were within 0.38 eV, but 19 missed by over 1 eV, and the worst by 3.9 eV. Sorted afterwards, those with a face that is said to be made neutral by a partly filled plane, or with a warning of a field, did no better than predicting no change, and those with a gap of over 6 eV were about 1.2 eV off. The work and the dipole are unchecked. About a fifth of the library was added after this comparison: most of its magnets, ordered alloys and semimetals, every crystal of over 24 atoms, and those with Pr, Nd or a noble gas.", "properties": {"valence offset": {"bar": "missed, with a mean error in a change of 0.92 eV, against a bar of 0.35 and 1.76 for predicting no change", "least_change_taken_as_resolved": "0.95 eV"}, "conduction offset": {"bar": "missed, with a mean error in a change of 0.70 eV, against a bar of 0.35 and 1.42 for predicting no change", "least_change_taken_as_resolved": "0.95 eV"}}}, "known_limit": "Our DFT code often warns that a k-mesh, which is shifted off Γ, lacks the crystal's symmetry. For 107 bulk crystals with that warning, the HSE06 gaps were within 0.1 eV of VASP's. Its effect on the slabs is untested.", "warnings": ["Nothing tests how far the two crystals would react in time, or whether this interface could be grown. Other faces, endings or oxygen contents can give very different values."], "caution": "Some of these results are doubtful; see the notes after them.", "substrate": {"formula": "Li2O", "space_group": "Fm-3m", "lattice_lengths_A": [4.565, 4.565, 4.565], "face": "(111)", "cells_in_the_ending": 1, "outer_planes_before_relaxing": "Li, O at 0.7 Å, Li at 1.3 Å, Li at 2.6 Å", "on_the_relaxed_bare_face": "each element's outermost atom lies at a depth of 0.0 Å for Li and 0.6 Å for O", "hse06_gap_eV": 6.67, "r2scan_rvv10_gap_without_spin_orbit_coupling_eV": 5.72, "spin_orbit_coupling_included": false, "bare_ionisation_energy_eV": 4.97, "bare_electron_affinity_eV": -1.69}, "film": {"formula": "ZnSnAs2", "space_group": "I-42d", "lattice_lengths_A": [5.851, 5.851, 11.709], "face": "(101)", "cells_in_the_ending": 2, "outer_planes_before_relaxing": "Zn, As at 0.7 Å, Zn at 1.3 Å, As₂ at 1.8 Å", "on_the_relaxed_bare_face": "each element's outermost atom lies at a depth of 0.0 Å for As, 0.6 Å for Zn and 2.2 Å for Sn", "note": "The lattice lengths are the unstrained crystal's, and the bare levels the strained film's.", "hse06_gap_eV": 0.64, "r2scan_rvv10_gap_without_spin_orbit_coupling_eV": 0.35, "spin_orbit_coupling_included": true, "bare_ionisation_energy_eV": 4.96, "bare_electron_affinity_eV": 4.31}, "fit": "2 cells of ZnSnAs₂(101) on 8 of Li₂O(111), with [010] along [1-21], in 72.2 Å² and 248 atoms; the film is strained by −1.4% and −4.4% in the plane and +2.6% along its normal", "values": {"valence_offset_eV": 1.53, "conduction_offset_eV": -4.49, "work_of_separation_J_per_m2": 0.34, "shortest_distance_across_A": 1.97, "interface_dipole_eV": 1.51, "alignment": "straddling (type I), with the lower conduction edge in ZnSnAs₂ and the higher valence edge in ZnSnAs₂"}, "standard_errors": {}, "definitions": {"valence_offset_eV": "The film's valence edge less the substrate's.", "conduction_offset_eV": "The film's conduction edge less the substrate's.", "work_of_separation_J_per_m2": "The energy to part the interface into two relaxed slabs, with the film still strained.", "shortest_distance_across_A": "The shortest distance between an atom of the substrate and one of the film.", "interface_dipole_eV": "How far joining raises the film's levels against the substrate's, from where a common vacuum level puts them."}, "search": ["the learned potential PET-MAD, with D3's dispersion, relaxed 32 placings, and has a work of separation of 0.46 J/m² for this one", "Li₂O ends, before relaxing and in one cell of its face, in Li, O at 0.7 Å, Li at 1.3 Å, Li at 2.6 Å", "ZnSnAs₂(101) is made neutral by a partly filled outer plane, and ends, before relaxing and in 2 cells of its face, in Zn, As at 0.7 Å, Zn at 1.3 Å, As₂ at 1.8 Å"], "other_endings": [], "bonding": "shortest distance across 1.97 Å (Zn–O, the film's atom first); contacts within 1.17 times their covalent radii and 0.7 Å of both atoms' shortest: Zn–O 1.4 per nm² at 1.97 Å, As–Li 2.8 per nm² at 2.55–2.68 Å, Zn–Li 4.2 per nm² at 2.63–2.64 Å", "structure": {"cell_A": [[0.0, 5.591, 0.0], [-12.911, 0.0, 0.0], [0.0, 0.0, 60.48]], "symbols": "Li O Li Li O Li Li O Li Li O Li Li O Li Li O Li Li O Li Li O Li Li O Li Li O Li Li O Li Li O Li Li O Li Li O Li Li O Li Li O Li Li O Li Li O Li Li O Li Li O Li Li O Li Li O Li Li O Li Li O Li Li O Li Li O Li Li O Li Li O Li Li O Li Li O Li Li O Li Li O Li Li O Li Li O Li Li O Li Li O Li Li O Li Li O Li Li O Li Li O Li Li O Li Li O Li Li O Li Li O Li Li O Li Li O Li Li O Li Li O Li Li O Li Li O Li Li O Li Li O Li Li O Li Li O Li Li O Li Li O Li Zn As Zn As As Sn Sn As As Sn Sn As As Zn Zn As As Zn Zn As As Sn Sn As As Sn Sn As As Zn Zn As As Zn Zn As As Sn Sn As As Sn Sn As As Zn Zn As As Zn Zn As As Sn Sn As As Sn Sn As As Zn Zn As As Zn Zn As As Sn Sn As As Sn Sn As As Zn As Zn", "substrate_atoms": 168, "positions_from_the_learned_potential_A": [[-9.68, 1.86, 7.34], [-11.29, 2.79, 7.97], [-8.06, 0.93, 8.63], [-11.3, 2.79, 9.94], [-8.06, 0.93, 10.6], [-9.68, 1.86, 11.24], [-8.07, 0.93, 12.55], [-9.68, 1.86, 13.21], [-11.3, 2.8, 13.87], [-9.68, 1.86, 15.18], [-11.3, 2.8, 15.84], [-8.07, 0.93, 16.5], [-11.3, 2.8, 17.82], [-8.07, 0.93, 18.48], [-9.68, 1.86, 19.14], [-8.07, 0.94, 20.46], [-9.7, 1.87, 21.12], [-11.29, 2.77, 21.73], [-9.63, 1.87, 23.18], [-9.67, 0.02, 23.71], [-8.01, 0.94, 24.48], [-11.3, 4.66, 7.34], [-12.91, 5.59, 7.97], [-9.68, 3.73, 8.63], [-12.91, 5.59, 9.94], [-9.68, 3.73, 10.6], [-11.3, 4.66, 11.24], [-9.68, 3.73, 12.55], [-11.3, 4.66, 13.21], [0.0, 5.59, 13.87], [-11.3, 4.66, 15.18], [0.0, 5.59, 15.84], [-9.68, 3.73, 16.5], [0.0, 5.59, 17.82], [-9.68, 3.73, 18.48], [-11.3, 4.66, 19.14], [-9.67, 3.73, 20.45], [-11.28, 4.62, 21.09], [-12.9, 5.56, 21.7], [-11.27, 4.62, 23.06], [-11.24, 2.83, 23.96], [-9.46, 3.87, 24.46], [-6.45, 1.86, 7.34], [-8.07, 2.79, 7.97], [-4.84, 0.93, 8.63], [-8.07, 2.79, 9.94], [-4.84, 0.93, 10.6], [-6.45, 1.86, 11.24], [-4.84, 0.93, 12.55], [-6.46, 1.86, 13.21], [-8.07, 2.8, 13.87], [-6.46, 1.86, 15.18], [-8.07, 2.8, 15.84], [-4.84, 0.93, 16.5], [-8.07, 2.8, 17.82], [-4.84, 0.93, 18.48], [-6.46, 1.86, 19.14], [-4.85, 0.95, 20.44], [-6.46, 1.87, 21.08], [-8.06, 2.8, 21.79], [-6.43, 1.88, 23.12], [-6.45, 0.02, 23.73], [-4.83, 0.92, 24.47], [-8.07, 4.66, 7.34], [-9.68, 5.59, 7.97], [-6.45, 3.73, 8.63], [-9.68, 5.59, 9.94], [-6.45, 3.73, 10.6], [-8.07, 4.66, 11.24], [-6.46, 3.73, 12.55], [-8.07, 4.66, 13.21], [-9.68, 5.59, 13.87], [-8.07, 4.66, 15.18], [-9.68, 5.59, 15.84], [-6.46, 3.73, 16.5], [-9.68, 5.59, 17.82], [-6.46, 3.73, 18.48], [-8.07, 4.66, 19.14], [-6.46, 3.74, 20.45], [-8.07, 4.67, 21.09], [-9.66, 0.01, 21.78], [-8.0, 4.69, 23.06], [-8.04, 2.82, 23.74], [-6.42, 3.75, 24.46], [-3.23, 1.86, 7.34], [-4.84, 2.79, 7.97], [-1.61, 0.93, 8.63], [-4.84, 2.79, 9.94], [-1.61, 0.93, 10.6], [-3.23, 1.86, 11.24], [-1.61, 0.93, 12.55], [-3.23, 1.86, 13.21], [-4.84, 2.8, 13.87], [-3.23, 1.86, 15.18], [-4.84, 2.8, 15.84], [-1.61, 0.93, 16.5], [-4.84, 2.8, 17.82], [-1.61, 0.93, 18.48], [-3.23, 1.86, 19.14], [-1.62, 0.93, 20.44], [-3.23, 1.87, 21.07], [-4.86, 2.81, 21.76], [-3.28, 1.87, 23.07], [-3.24, 5.58, 23.65], [-1.73, 0.9, 24.38], [-4.84, 4.66, 7.34], [-6.45, 5.59, 7.97], [-3.22, 3.73, 8.63], [-6.46, 5.59, 9.94], [-3.22, 3.73, 10.6], [-4.84, 4.66, 11.24], [-3.23, 3.73, 12.55], [-4.84, 4.66, 13.21], [-6.46, 5.59, 13.87], [-4.84, 4.66, 15.18], [-6.46, 5.59, 15.84], [-3.23, 3.73, 16.5], [-6.46, 5.59, 17.82], [-3.23, 3.73, 18.48], [-4.84, 4.66, 19.14], [-3.24, 3.73, 20.44], [-4.85, 4.67, 21.07], [-6.44, 0.03, 21.76], [-4.86, 4.68, 23.07], [-4.84, 2.81, 23.7], [-3.28, 3.75, 24.37], [-12.91, 1.86, 7.34], [-1.61, 2.79, 7.97], [-11.29, 0.93, 8.63], [-1.61, 2.79, 9.94], [-11.29, 0.93, 10.6], [-12.91, 1.86, 11.24], [-11.3, 0.93, 12.55], [-0.0, 1.86, 13.21], [-1.61, 2.8, 13.87], [-0.0, 1.86, 15.18], [-1.61, 2.8, 15.84], [-11.3, 0.93, 16.5], [-1.61, 2.8, 17.82], [-11.3, 0.93, 18.48], [-0.0, 1.86, 19.14], [-11.28, 0.92, 20.45], [-12.89, 1.86, 21.11], [-1.64, 2.79, 21.74], [-0.08, 1.8, 23.1], [-12.91, 5.51, 23.56], [-11.35, 0.71, 24.4], [-1.61, 4.66, 7.34], [-3.23, 5.59, 7.97], [-12.91, 3.73, 8.63], [-3.23, 5.59, 9.94], [-12.91, 3.73, 10.6], [-1.61, 4.66, 11.24], [-0.0, 3.73, 12.55], [-1.61, 4.66, 13.21], [-3.23, 5.59, 13.87], [-1.61, 4.66, 15.18], [-3.23, 5.59, 15.84], [-0.0, 3.73, 16.5], [-3.23, 5.59, 17.82], [-0.0, 3.73, 18.48], [-1.61, 4.66, 19.14], [-0.0, 3.71, 20.44], [-1.62, 4.66, 21.05], [-3.27, 0.01, 21.72], [-1.67, 4.68, 22.98], [-1.66, 2.8, 23.66], [-0.22, 3.81, 24.34], [-7.89, 5.55, 52.57], [-6.35, 3.93, 53.14], [-4.71, 5.14, 51.86], [-9.37, 1.55, 51.69], [-2.56, 3.99, 51.81], [-7.2, 2.81, 50.93], [-0.8, 5.3, 50.48], [-11.59, 3.92, 50.43], [-5.27, 1.21, 50.19], [-9.8, 0.03, 49.58], [-3.32, 2.8, 49.59], [-7.78, 4.19, 48.76], [-1.28, 1.48, 48.69], [-5.9, 0.0, 48.19], [-12.25, 2.91, 48.27], [-10.39, 1.56, 47.54], [-3.93, 4.35, 47.55], [-8.44, 2.83, 46.87], [-1.98, 0.03, 46.87], [-6.58, 1.39, 46.32], [-0.12, 4.18, 46.32], [-4.58, 2.83, 45.54], [-11.04, 0.03, 45.54], [-9.11, 4.04, 44.86], [-2.66, 1.24, 44.86], [-7.17, 0.02, 44.18], [-0.72, 2.82, 44.18], [-5.16, 4.19, 43.4], [-11.62, 1.4, 43.4], [-3.29, 0.03, 42.84], [-9.75, 2.82, 42.84], [-7.8, 1.56, 42.17], [-1.34, 4.36, 42.17], [-5.86, 2.83, 41.5], [-12.32, 0.03, 41.5], [-4.0, 1.39, 40.94], [-10.46, 4.18, 40.94], [-2.0, 2.83, 40.17], [-8.46, 0.03, 40.17], [-6.53, 4.04, 39.49], [-0.08, 1.24, 39.49], [-4.59, 0.02, 38.81], [-11.05, 2.82, 38.81], [-2.58, 4.19, 38.03], [-9.04, 1.4, 38.03], [-0.71, 0.03, 37.47], [-7.17, 2.82, 37.47], [-5.22, 1.56, 36.8], [-11.67, 4.36, 36.8], [-3.28, 2.83, 36.12], [-9.74, 0.03, 36.12], [-1.42, 1.39, 35.57], [-7.88, 4.18, 35.57], [-12.33, 2.83, 34.8], [-5.88, 0.03, 34.8], [-3.95, 4.04, 34.12], [-10.41, 1.24, 34.12], [-2.01, 0.02, 33.44], [-8.47, 2.82, 33.44], [-0.0, 4.19, 32.66], [-6.46, 1.4, 32.66], [-11.05, 0.03, 32.1], [-4.59, 2.82, 32.1], [-2.66, 1.55, 31.45], [-9.09, 4.35, 31.43], [-0.7, 2.78, 30.81], [-7.15, 0.05, 30.7], [-11.68, 1.43, 30.28], [-5.34, 4.11, 30.19], [-9.59, 2.74, 29.39], [-3.41, 0.06, 29.41], [-1.37, 4.1, 28.93], [-7.77, 1.12, 28.6], [-12.2, 5.52, 28.24], [-6.01, 2.99, 27.87], [-10.04, 4.35, 27.35], [-4.07, 1.3, 27.22], [-1.97, 2.4, 27.39], [-0.15, 1.33, 26.33], [-11.3, 2.85, 25.93]], "relaxed_positions_A": [[-9.68, 1.86, 7.34], [-11.29, 2.79, 7.97], [-8.06, 0.93, 8.63], [-11.3, 2.79, 9.94], [-8.06, 0.93, 10.6], [-9.68, 1.86, 11.24], [-8.07, 0.93, 12.55], [-9.68, 1.86, 13.21], [-11.3, 2.8, 13.87], [-9.68, 1.86, 15.18], [-11.3, 2.8, 15.84], [-8.07, 0.93, 16.5], [-11.3, 2.8, 17.82], [-8.07, 0.93, 18.48], [-9.68, 1.86, 19.14], [-8.07, 0.94, 20.46], [-9.7, 1.87, 21.15], [-11.29, 2.78, 21.69], [-9.66, 1.88, 23.2], [-9.68, 0.02, 23.75], [-8.03, 0.94, 24.48], [-11.3, 4.66, 7.34], [-12.91, 5.59, 7.97], [-9.68, 3.73, 8.63], [-12.91, 5.59, 9.94], [-9.68, 3.73, 10.6], [-11.3, 4.66, 11.24], [-9.68, 3.73, 12.55], [-11.3, 4.66, 13.21], [0.0, 5.59, 13.87], [-11.3, 4.66, 15.18], [0.0, 5.59, 15.84], [-9.68, 3.73, 16.5], [0.0, 5.59, 17.82], [-9.68, 3.73, 18.48], [-11.3, 4.66, 19.14], [-9.66, 3.74, 20.46], [-11.28, 4.63, 21.11], [-12.9, 5.57, 21.72], [-11.29, 4.62, 23.09], [-11.26, 2.84, 24.07], [-9.5, 3.86, 24.5], [-6.45, 1.86, 7.34], [-8.07, 2.79, 7.97], [-4.84, 0.93, 8.63], [-8.07, 2.79, 9.94], [-4.84, 0.93, 10.6], [-6.45, 1.86, 11.24], [-4.84, 0.93, 12.55], [-6.46, 1.86, 13.21], [-8.07, 2.8, 13.87], [-6.46, 1.86, 15.18], [-8.07, 2.8, 15.84], [-4.84, 0.93, 16.5], [-8.07, 2.8, 17.82], [-4.84, 0.93, 18.48], [-6.46, 1.86, 19.14], [-4.85, 0.94, 20.44], [-6.46, 1.87, 21.11], [-8.07, 2.8, 21.8], [-6.44, 1.87, 23.12], [-6.46, 0.01, 23.75], [-4.83, 0.92, 24.45], [-8.07, 4.66, 7.34], [-9.68, 5.59, 7.97], [-6.45, 3.73, 8.63], [-9.68, 5.59, 9.94], [-6.45, 3.73, 10.6], [-8.07, 4.66, 11.24], [-6.46, 3.73, 12.55], [-8.07, 4.66, 13.21], [-9.68, 5.59, 13.87], [-8.07, 4.66, 15.18], [-9.68, 5.59, 15.84], [-6.46, 3.73, 16.5], [-9.68, 5.59, 17.82], [-6.46, 3.73, 18.48], [-8.07, 4.66, 19.14], [-6.46, 3.73, 20.46], [-8.07, 4.67, 21.11], [-9.68, 0.02, 21.8], [-8.03, 4.69, 23.07], [-8.06, 2.82, 23.78], [-6.44, 3.74, 24.42], [-3.23, 1.86, 7.34], [-4.84, 2.79, 7.97], [-1.61, 0.93, 8.63], [-4.84, 2.79, 9.94], [-1.61, 0.93, 10.6], [-3.23, 1.86, 11.24], [-1.61, 0.93, 12.55], [-3.23, 1.86, 13.21], [-4.84, 2.8, 13.87], [-3.23, 1.86, 15.18], [-4.84, 2.8, 15.84], [-1.61, 0.93, 16.5], [-4.84, 2.8, 17.82], [-1.61, 0.93, 18.48], [-3.23, 1.86, 19.14], [-1.63, 0.93, 20.45], [-3.24, 1.87, 21.09], [-4.85, 2.81, 21.77], [-3.26, 1.86, 23.08], [-3.24, 5.58, 23.7], [-1.69, 0.88, 24.38], [-4.84, 4.66, 7.34], [-6.45, 5.59, 7.97], [-3.22, 3.73, 8.63], [-6.46, 5.59, 9.94], [-3.22, 3.73, 10.6], [-4.84, 4.66, 11.24], [-3.23, 3.73, 12.55], [-4.84, 4.66, 13.21], [-6.46, 5.59, 13.87], [-4.84, 4.66, 15.18], [-6.46, 5.59, 15.84], [-3.23, 3.73, 16.5], [-6.46, 5.59, 17.82], [-3.23, 3.73, 18.48], [-4.84, 4.66, 19.14], [-3.24, 3.73, 20.44], [-4.85, 4.66, 21.1], [-6.45, 0.02, 21.77], [-4.85, 4.67, 23.09], [-4.85, 2.8, 23.75], [-3.25, 3.74, 24.39], [-12.91, 1.86, 7.34], [-1.61, 2.79, 7.97], [-11.29, 0.93, 8.63], [-1.61, 2.79, 9.94], [-11.29, 0.93, 10.6], [-12.91, 1.86, 11.24], [-11.3, 0.93, 12.55], [0.0, 1.86, 13.21], [-1.61, 2.8, 13.87], [0.0, 1.86, 15.18], [-1.61, 2.8, 15.84], [-11.3, 0.93, 16.5], [-1.61, 2.8, 17.82], [-11.3, 0.93, 18.48], [0.0, 1.86, 19.14], [-11.29, 0.91, 20.45], [-12.89, 1.87, 21.12], [-1.63, 2.79, 21.75], [-0.06, 1.83, 23.11], [-12.92, 5.54, 23.58], [-11.36, 0.73, 24.42], [-1.61, 4.66, 7.34], [-3.23, 5.59, 7.97], [-12.91, 3.73, 8.63], [-3.23, 5.59, 9.94], [-12.91, 3.73, 10.6], [-1.61, 4.66, 11.24], [0.0, 3.73, 12.55], [-1.61, 4.66, 13.21], [-3.23, 5.59, 13.87], [-1.61, 4.66, 15.18], [-3.23, 5.59, 15.84], [0.0, 3.73, 16.5], [-3.23, 5.59, 17.82], [0.0, 3.73, 18.48], [-1.61, 4.66, 19.14], [-0.02, 3.72, 20.44], [-1.63, 4.66, 21.06], [-3.26, 0.01, 21.74], [-1.67, 4.68, 22.99], [-1.65, 2.8, 23.7], [-0.22, 3.84, 24.39], [-7.84, 5.54, 52.82], [-6.31, 3.92, 53.39], [-4.67, 5.13, 52.11], [-9.32, 1.54, 51.94], [-2.52, 3.98, 52.06], [-7.15, 2.8, 51.18], [-0.76, 5.29, 50.73], [-11.55, 3.91, 50.68], [-5.22, 1.2, 50.44], [-9.75, 0.02, 49.83], [-3.28, 2.79, 49.84], [-7.73, 4.18, 49.01], [-1.23, 1.47, 48.94], [-5.86, -0.01, 48.44], [-12.21, 2.9, 48.52], [-10.34, 1.55, 47.79], [-3.88, 4.34, 47.8], [-8.39, 2.82, 47.12], [-1.94, 0.02, 47.12], [-6.53, 1.38, 46.57], [-0.08, 4.17, 46.57], [-4.53, 2.82, 45.79], [-10.99, 0.02, 45.79], [-9.07, 4.03, 45.11], [-2.61, 1.23, 45.11], [-7.13, 0.01, 44.43], [-0.67, 2.81, 44.43], [-5.12, 4.18, 43.65], [-11.57, 1.39, 43.65], [-3.25, 0.02, 43.09], [-9.7, 2.81, 43.09], [-7.75, 1.55, 42.42], [-1.3, 4.35, 42.42], [-5.81, 2.82, 41.75], [-12.27, 0.02, 41.75], [-3.95, 1.38, 41.2], [-10.41, 4.17, 41.2], [-1.96, 2.82, 40.42], [-8.41, 0.02, 40.42], [-6.49, 4.03, 39.74], [-0.03, 1.23, 39.74], [-4.55, 0.01, 39.06], [-11.0, 2.81, 39.06], [-2.54, 4.18, 38.28], [-8.99, 1.39, 38.28], [-0.67, 0.02, 37.72], [-7.12, 2.81, 37.72], [-5.17, 1.55, 37.05], [-11.63, 4.35, 37.05], [-3.24, 2.82, 36.38], [-9.69, 0.02, 36.38], [-1.38, 1.38, 35.82], [-7.83, 4.17, 35.82], [-12.29, 2.82, 35.05], [-5.83, 0.02, 35.05], [-3.91, 4.03, 34.37], [-10.36, 1.23, 34.37], [-1.97, 0.01, 33.69], [-8.42, 2.81, 33.69], [0.04, 4.18, 32.91], [-6.42, 1.39, 32.91], [-11.0, 0.02, 32.35], [-4.55, 2.81, 32.35], [-2.62, 1.53, 31.68], [-9.06, 4.32, 31.64], [-0.65, 2.77, 31.07], [-7.2, 0.12, 30.94], [-11.65, 1.4, 30.49], [-5.26, 4.26, 30.52], [-9.65, 2.78, 29.59], [-3.22, 0.02, 29.63], [-1.26, 4.04, 29.11], [-7.87, 1.07, 28.72], [-12.16, 5.54, 28.4], [-5.77, 2.49, 28.76], [-10.06, 4.28, 27.48], [-3.98, 1.24, 27.4], [-1.88, 2.41, 27.52], [-0.18, 1.2, 26.42], [-11.36, 2.8, 26.04]], "largest_force_eV_per_A": 0.029}, "notes_on_the_results": {"warnings": ["ZnSnAs₂'s bare levels, and so the dipole, are those of its partly filled plane, and may be far from a real surface's. So may the line-up, where the crystals hardly bond."]}, "run_times": ["structure search with the learned potential PET-MAD and D3 (248 atoms): 577 s on 16 vCPUs (AMD EPYC).", "r²SCAN+rVV10 potentials and edges of a bulk crystal in our DFT code, 2 runs (3 to 8 atoms): 4 to 6 s each on 16 vCPUs (AMD EPYC).", "HSE06 band edges of a bulk crystal in our DFT code, 2 runs (3 to 8 atoms): 4 to 9 s each on 16 vCPUs (AMD EPYC).", "r²SCAN+rVV10 relaxation of a slab in our DFT code, 3 runs (80 to 248 atoms): 74 to 2,350 s each on 16 vCPUs (AMD EPYC).", "r²SCAN+rVV10 single point of a slab in our DFT code, 3 runs (80 to 248 atoms): 30 to 1,218 s each on 16 vCPUs (AMD EPYC, Intel Xeon)."]}